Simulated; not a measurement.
{"formula": "V5Ga4", "space_group": "P6_3/mcm", "property": "Bader charges", "method": {"name": "r²SCAN, with Bader's analysis of the density", "program": "our DFT code", "known_error": "In our tests on over 100 crystals, our DFT code's and VASP's mean charges of an element differed by 0.01 e in the median, and by about 0.3 e at most, in perchlorates, where our DFT code's match a calculation with all the electrons."}, "notes": ["Sites are numbered by element in the order of the structure's list, and are given only where an element's atoms differ by 0.05 e or more.", "A Bader charge is not an oxidation state: in a salt it's usually smaller, and in an alloy it also counts how the atoms share the space.", "Our own script averages the atoms' charges, and gives any maximum of the density on a bond between two like atoms of a non-metal or metalloid to those atoms.", "Electrons between the atoms, as in an electride, count as an atom's unless the density has a maximum there.", "The remaining notes are on the crystal's structure and ground state.", "r²SCAN can give a metal moments that are too large, or that the real one lacks, and can choose the wrong order."], "caution": "The crystal's structure or ground state is in some doubt; see the notes after the results.", "values": {"mean_charges_e": {"V": 0.72, "Ga": -0.9}, "charges_of_unlike_sites_e": {"V1": 0.67, "V2": 0.76, "Ga1": -0.7, "Ga2": -0.97}, "mean_basin_volumes_Å3": {"V": 11.9, "Ga": 17.3}}, "structure": {"cell": {"a": 7.592, "c": 5.16}, "sites": [["V", "4d", "1/3", "2/3", 0], ["V", "6g", 0.2838, 0, 0.25], ["Ga", "2b", 0, 0, 0], ["Ga", "6g", 0.6153, 0, 0.25]], "relaxed_in": "r²SCAN", "starting_structure": "a guess, made by putting other elements into another crystal's structure, and relaxing or resizing it with learned potentials"}, "ground_state": {"method": "r²SCAN", "program": "our DFT code", "energy_above_hull_meV_per_atom": 43, "magnetic_order": "antiferromagnetic"}, "notes_on_the_results": {"notes": ["The remaining notes are on the crystal's structure and ground state.", "In its magnetic order, a distortion shifts atoms by up to 0.05 Å, which is averaged out in the structure that is given."]}, "run_times": {"this_property": ["Our DFT code, r²SCAN single point with Bader charges (18 atoms, 490 k-points, spin-polarised): 3.8 min on 16 vCPUs (Intel Xeon)."]}}